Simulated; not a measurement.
{"formula": "PuMg2H7", "space_group": "P4_12_12", "property": "orbital make-up of the electronic states", "method": {"name": "r²SCAN, with Löwdin's projections of the states", "program": "our DFT code", "known_error": "In our tests on 61 crystals, our DFT code and VASP agreed within 0.05 eV on a centre and 1 point on a share nine times in ten, but another choice of orbitals often changes a share by 10 to 60% of itself, and typically moves a centre by 0.1 eV, or by 0.3 for an early metal's d and 0.7 for a metal's p."}, "notes": ["Our DFT code projects the states on free atoms' orbitals, made orthogonal by Löwdin's method, and our own script averages over energy, so counts and shares are approximate.", "A shell's centre is the mean energy of the middle 80% of its filled states, over all its element's atoms, and its marks are the means around their 10% and 90% points. Its count includes its share of the bonds, so a formally empty shell has one too.", "Energies are from the valence-band top, and states are counted down to −12 eV, or −17 for Pu 6d. A shell may have gaps between its marks, so its centre is a mean and needn't be a level. Weight in a distant band can pull a mark far out, and the centre too.", "In reality the 5f states of Pu are much changed by spin–orbit coupling and by correlation, which are left out, so their figures are only a rough guide.", "The shares of the highest filled and the lowest empty state are means over any states that are degenerate with them. Those within 0.3 eV can differ, since a flatter band nearby can outweigh that state.", "The rest of the states lies in shells that aren't named, such as most elements' outer s, or in no orbital, as between the atoms. Most metals' empty p shells aren't projected on, so their neighbours' counts and shares take in part of that weight.", "The d shell of Pu is wide enough to take in part of the neighbours' states, so its weight in the filled states can be too high.", "The remaining notes are on the crystal's structure and ground state.", "A partly filled 5f shell has several states in r²SCAN, and a calculation can end in one that is up to 0.1 eV per atom above the lowest, with another gap and another ranking of the magnetic orders.", "r²SCAN puts the filled 5f levels of plutonium too high and the empty ones too low, so the real gap may be much wider than r²SCAN's.", "With spin–orbit coupling a gap in r²SCAN is usually too narrow, so it needn't be nearer the real one than the gap without.", "r²SCAN can choose the wrong magnetic order, or give one to a crystal that really has none."], "caution": "The crystal's structure or ground state is in some doubt; see the notes after the results.", "structure": {"cell": {"a": 6.183, "c": 9.191}, "sites": [["Pu", "4a", 0.2345, 0.2345, 0], ["Mg", "8b", 0.03, 0.7402, 0.8998], ["H", "4a", 0.7475, 0.7475, 0], ["H", "8b", 0.0257, 0.9559, 0.3776], ["H", "8b", 0.0643, 0.4219, 0.8249], ["H", "8b", 0.161, 0.6896, 0.4987]], "relaxed_in": "r²SCAN", "starting_structure": "a guess, made by putting other elements into another crystal's structure, and relaxing or resizing it with learned potentials"}, "values": {"filled_shells": {"Pu 6d": {"electrons_per_atom": 2.5, "centre_eV": -4.84, "lower_mark_eV": -7.2, "upper_mark_eV": -3.0}, "Pu 5f": {"electrons_per_atom": 5.4, "centre_eV": -1.24, "lower_mark_eV": -2.5, "upper_mark_eV": -0.1}, "H 1s": {"electrons_per_atom": 1.3, "centre_eV": -4.78, "lower_mark_eV": -7.7, "upper_mark_eV": -2.8}}, "shares_within_0.3_eV_of_the_valence_band_top_percent": {"Pu 5f": 92, "Pu 6d": 4, "H 1s": 3, "the rest": 1}, "shares_within_0.3_eV_of_the_conduction_band_bottom_percent": {"Pu 5f": 89, "Pu 6d": 7, "H 1s": 3, "the rest": 2}, "shares_of_the_highest_filled_state_percent": {"Pu 5f": 86, "H 1s": 8, "Pu 6d": 4, "the rest": 1}, "shares_of_the_lowest_empty_state_percent": {"Pu 5f": 98, "Pu 6d": 1, "the rest": 1}, "other_spins_edge_below_the_valence_band_top_eV": 2.17, "other_spins_edge_above_the_conduction_band_bottom_eV": 1.06, "top_and_bottom_have_opposite_spins": false}, "ground_state": {"method": "r²SCAN", "program": "our DFT code", "energy_above_hull_meV_per_atom": 13, "magnetic_order": "ferromagnetic"}, "notes_on_the_results": {"notes": ["The remaining notes are on the crystal's structure and ground state.", "The ground state's moments on plutonium are the spins alone, without the orbital moments that spin–orbit coupling brings. The real moments on plutonium, and their order, may be quite different, or they may vanish."]}, "run_times": {"this_property": ["Our DFT code, r²SCAN single point with density of states (40 atoms, 100 k-points, 486-point k-mesh for the density of states, spin-polarised): 2.6 min on 16 vCPUs (Intel Xeon)."]}}